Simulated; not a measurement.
{"formula": "Cu3VSeS3", "space_group": "R3m", "property": "lattice thermal conductivity", "of": {"temperature_K": 300}, "method": {"name": "the phonons' Boltzmann equation with three-phonon, four-phonon and isotope scattering, and wave-like tunnelling between branches, on forces from r²SCAN", "program": "The DFT code, phono3py 4.13 and FourPhonon 1.3, with our own scripts for the force constants", "known_error": "In our test of r²SCAN near 300 K on 44 crystals that are bonded in three dimensions, it lay typically 13% above single crystals' measured values and 50% above polycrystals', and one in ten was off by a factor of 2."}, "notes": ["Se and S are ordered here on sites with like surroundings, over which a real sample may mix them at random. The conductivity is the ordered model's. Scattering by disorder is left out, so the disordered alloy's may be several times lower, above all where it mixes unlike masses.", "The conductivity is a mean over directions, for the perfect lattice as it is at 0 K, whether or not that survives to this temperature.", "The force constants were fitted to the forces in 170 randomly displaced supercells, with Born charges found by perturbation theory with r²SCAN.", "The strongest bonds set the cubic forces' share, which says little of a loosely held atom.", "The carriers' medians are weighted by the heat that each mode carries, and that of the free path needn't be the product of the other two. These medians follow whichever modes still carry the heat, so more scattering can raise them.", "Branches are counted from the lowest at each wavevector.", "The phonons' mesh has 1,701 wavevectors, and a listed mode's share of the heat is that of all its equivalent wavevectors together. The modes nearest Γ also stand for the longer waves that the mesh misses, so their shares, and those of the lowest frequencies, depend on the mesh.", "Tunnelling between branches is in the conductivity, and is left out of the shares of the heat and of the medians.", "The grains' walls are taken to scatter every phonon. The values by axis within one grain include tunnelling.", "Wavevectors q are in the reciprocal axes of the conventional cell.", "The remaining notes are on the crystal's structure and ground state.", "r²SCAN puts Cu's and Ag's filled d levels too high, so such a compound's gap is typically 0.6 to 1.1 eV too narrow, and can close."], "values": {"conductivity_W_per_m_K": 9.0, "conductivity_by_axis_W_per_m_K": {"a": 8.7, "b": 8.7, "c": 9.7}, "isotopically_pure_conductivity_W_per_m_K": 9.2, "conductivity_in_100_nm_grains_W_per_m_K": 4.0, "conductivity_by_axis_within_one_100_nm_grain_W_per_m_K": {"a": 4.0, "b": 4.0, "c": 4.0}, "frequency_below_which_heat_is_carried_in_100_nm_grains_cm-1": {"50%": 54, "90%": 79}, "percent_of_heat_by_the_lowest_three_branches_in_100_nm_grains": 90, "lattice_thermal_diffusivity_mm2_per_s": 4.9, "isochoric_heat_capacity_MJ_per_m3_K": 1.86, "heat_carriers": {"median_free_path_nm": 120, "median_speed_km_per_s": 2.2, "median_lifetime_ps": 48, "percent_of_heat_capacity_that_carries_half_the_heat": 0.83}, "frequency_below_which_heat_is_carried_cm-1": {"50%": 43, "90%": 72}, "percent_of_heat_by_frequency_cm-1": {"0 to 20": 11, "20 to 30": 21, "30 to 40": 16, "40 to 50": 14, "50 to 60": 16, "60 to 70": 10, "70 to 80": 7, "over 80": 5}, "percent_of_heat_by_branch": {"1": 30, "2": 31, "3": 35, "4": 2, "5": 1, "6": 1, "7 to 24": 1}, "modes_that_carry_the_most_heat": [{"branch": 3, "at": "q = (1/9, 0, 0)", "equivalent_wavevectors": 6, "frequency_cm-1": 23, "speed_km_per_s": 4.2, "lifetime_ps": 180, "percent_of_heat": 5.9}, {"branch": 3, "at": "q = (0, 0, 1/7)", "equivalent_wavevectors": 2, "frequency_cm-1": 21, "speed_km_per_s": 4.1, "lifetime_ps": 450, "percent_of_heat": 4.8}, {"branch": 2, "at": "q = (1/9, 0, 0)", "equivalent_wavevectors": 6, "frequency_cm-1": 15, "speed_km_per_s": 2.8, "lifetime_ps": 180, "percent_of_heat": 2.6}, {"branch": 1, "at": "q = (1/9, 0, 0)", "equivalent_wavevectors": 6, "frequency_cm-1": 13, "speed_km_per_s": 2.5, "lifetime_ps": 230, "percent_of_heat": 2.6}, {"branch": 3, "at": "q = (1/9, 0, 1/7)", "equivalent_wavevectors": 6, "frequency_cm-1": 35, "speed_km_per_s": 4.3, "lifetime_ps": 79, "percent_of_heat": 2.4}, {"branch": 2, "at": "q = (1/9, 0, 1/7)", "equivalent_wavevectors": 6, "frequency_cm-1": 17, "speed_km_per_s": 2.2, "lifetime_ps": 230, "percent_of_heat": 1.8}, {"branch": 1, "at": "q = (0, 1/9, 1/7)", "equivalent_wavevectors": 6, "frequency_cm-1": 17, "speed_km_per_s": 2.4, "lifetime_ps": 200, "percent_of_heat": 1.8}, {"branch": 1, "at": "q = (1/9, 1/9, 0)", "equivalent_wavevectors": 6, "frequency_cm-1": 22, "speed_km_per_s": 2.2, "lifetime_ps": 230, "percent_of_heat": 1.6}], "heat_capacity_weighted_anharmonic_linewidth_percent_of_frequency": 1.5, "cubic_forces_at_classical_thermal_displacements_percent_of_harmonic": 19, "four_phonon_percent_of_heat_carrying_phonons_scattering": 13, "tunnelling_percent_of_conductivity": 1}, "structure": {"cell": {"a": 7.747, "c": 9.223}, "sites": [["Cu", "9b", 0.1639, 0.8361, 0], ["V", "3a", 0, 0, 0.169], ["Se", "3a", 0, 0, 0.4227], ["S", "9b", 0.1788, 0.8212, 0.7544]], "relaxed_in": "r²SCAN", "starting_structure": "a guess, made by putting other elements into another crystal's structure, and relaxing or resizing it with learned potentials"}, "ground_state": {"method": "r²SCAN", "program": "dft", "energy_above_hull_meV_per_atom": 0, "magnetic_order": "none"}, "notes_on_the_results": {"notes": ["The conductivity would be 16% higher without four-phonon scattering, and 1% lower in the relaxation-time approximation.", "Our own correction for the longest sound waves, which phono3py's mesh samples poorly, gives 12% of the conductivity.", "By the fitted force constants, the lowest optical mode at Γ is 87 cm⁻¹, with 74% of its kinetic energy on Cu, 15% on Se and 11% on S; and the lowest mode of the waves that double the cell, at q = (1/2, 0, 1/2), is 46 cm⁻¹, moving the atoms mostly perpendicular to c, with 47% of its kinetic energy on Cu, 24% on Se, 18% on S and 10% on V. A mode can be low because its atoms are heavy, so these shares needn't show which atom is held most loosely.", "A separate calculation of its harmonic spectrum, by frozen waves, found no imaginary mode at its own wavevectors."]}, "run_times": {"this_property": ["Drawing of randomly displaced supercells: 1 s on 4 vCPUs (AMD EPYC).", "r²SCAN single point, 90 runs: from 9 s (40 atoms, 9 k-points) to 36 s (40 atoms, 12 k-points) on 16 vCPUs (AMD EPYC), summing to 20 min.", "r²SCAN single point, 84 runs: from 16 s (24 atoms, 9 k-points) to 35 s (32 atoms, 12 k-points) on 4 vCPUs (AMD EPYC), summing to 40 min.", "r²SCAN DFPT permittivity and Born charges with their ground state (8 atoms, 128 k-points, further k-points of its own for the field's response): 12 s on 16 vCPUs (AMD EPYC).", "phono3py and FourPhonon, phonon Boltzmann transport with three-phonon scattering and randomly sampled four-phonon processes, after a fit of force constants to given forces (8 atoms, 1,701 three-phonon q-points): 2.2 min on 16 vCPUs (AMD EPYC).", "Together these used 8.6 vCPU-hours."]}}